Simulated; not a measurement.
{"capacitor": "A film of polar (Pca2₁) Hf₀.₅Zr₀.₅O₂ (001), 8 cation planes thick, at the polar bulk's lattice, between Ti-ended TiN(111) electrodes, polarised upwards, with one added H atom between cation planes 7 and 8", "model": "It's a periodic stack at 0 K, which starts as one domain with abrupt, coherent interfaces, though the search may move their outermost anions. One slab of the electrode joins the film's top to the next image's bottom, which shorts the capacitor. The cell's area is 79.2 Å², each plane has 6 of the film's cations, and the electrodes are strained onto it. The alloy is one ordered arrangement, with the same composition in every layer, so its gap can differ from a random alloy's. Unless a change is named, the film starts stoichiometric, with each face ending in half of a plane of O, one for each outermost cation. Polarisation is counted from the cubic fluorite's, with every O kept between its two planes of cations.", "method": "Plane-wave PAW DFT in VASP 6.6.1 at 520 eV, with 2 irreducible k-points, Gaussian smearing of 0.15 eV and no spin. For each face the learned potential PET-MAD proposed structures, from a basin-hopping search of the registry and the outermost atoms' places, at one orientation of the electrode. Where it found several low ones, they were ranked by three DFT steps each, in a film of 6 cation planes whose middle was held as in the bulk. The whole stack's atoms and its third cell vector were then relaxed in r²SCAN+rVV10, with PET-MAD proposing the steps. Every other method is a single point on that structure. In that relaxed stack PET-MAD tried 24 places for the atom. After three DFT steps its best starts had 0.00 eV and -0.49 eV (where the defect left its sort of site) over the one that was relaxed in r²SCAN+rVV10, as a neutral cell. The defect repeats every 79 Å² (1.3×10¹⁴ cm⁻²), with its nearest image 5.2 Å away. A defect can trade electrons with the electrodes, and a charged one is then a sheet of charge, which can cost more than a dilute one would. The H comes from H₂ at 0 K, with no zero-point energy or correction of the molecule's binding. Where atoms took each other's sites, the defect is given where it ended. The bands' shifts are those of the electrostatic potential at the cations. A barrier is the distance from the Fermi level to the film's band edge, extrapolated to its outermost cations along the straight line of the electrostatic potential at its middle's atoms, whose slope is the field. In a polar (001) fluorite that line is fitted with a tail from each face, which falls to 31% a plane, so its field is the one that the middle would have without the faces' distortions. r²SCAN+rVV10's edges are those of a crystal that repeats the film's middle, on a Γ-centred mesh and without spin–orbit coupling. A layer's offset is null where it lacks a fifth or more of the bulk's anions.", "known_errors": "These energies have no measured values to be checked against. Faces of nearly the same energy can have very different barriers, and the search can miss a lower one. Between HfO₂, Hf₀.₅Zr₀.₅O₂ and ZrO₂ on one electrode, beyond the usual shift between those films, 30% of the barriers differed by over 0.25 eV (14% of their mean), and the worst by 2.5 eV, which can reverse the change on switching. So such a difference may come from the face that was found, and not from the film or electrode.", "numerical_checks": "The relaxation took 19 DFT points, and left a largest force of 0.020 eV/Å. A single point with spin ended with moments of up to 0.28 µB, on Ti, and an energy 0.115 eV a cell lower.", "the_film's_bulk": {"lattice": "stress-free", "atoms_in_its_cell": 12, "that_cell's_r²SCAN+rVV10_edges_A": [5.245, 5.035, 5.057], "angles_deg": [90.0, 90.0, 90.0], "gaps_eV": {"r²SCAN+rVV10": 4.59, "PBEsol": 4.03, "LDA": 3.97, "RPBE": 4.14, "TASK": 5.33, "HSE06": 5.75}, "the_polar_phase's_r²SCAN+rVV10_polarisation_across_the_film_uC_per_cm2": 54.7, "its_PBEsol_optical_permittivity": 5.22}, "the_electrodes": {"crystal": "rock-salt TiN", "face": "Ti-ended TiN(111)", "r²SCAN+rVV10_bulk_a_b_c_A": [4.222, 4.222, 4.222], "principal_strains_to_fit_the_film_percent": [1.4, 1.2], "atomic_planes": 7, "atoms_in_its_first_plane": {"Ti": 10}}, "energy_to_make_it_eV": {"r²SCAN+rVV10": 0.02, "PBEsol": 0.02, "LDA": -0.11, "RPBE": 0.33, "the_methods_agree_in_sign": "no", "PBEsol_on_a_finer_k-mesh": 0.03, "r²SCAN+rVV10_with_spin": 0.01}, "without_the_defect": {"outcome": "It stays polar, with 90% of the bulk's polarisation across its middle, though at a face it became distorted.", "r²SCAN+rVV10_barriers_at_the_bottom_and_top_eV": {"for_electrons": [0.93, 0.39], "for_holes": [3.65, 4.19]}, "r²SCAN+rVV10_upward_field_MV_per_cm": -3.1}, "r²SCAN+rVV10_surroundings": {"the_moved_or_added_atom": {"height_above_the_bottom_cation_plane_A": 17.33, "its_nearest_atoms_A": "Hf 1.96; Zr 1.97; O 2.18; O 2.23; O 2.24; Zr 2.29; O 2.33; O 2.33", "Bader_charge_e": -0.52}, "electrons_that_the_electrode's_own_atoms_gain_at_the_bottom_and_top_by_Bader": [-0.03, -0.13], "cation_planes_from_the_bottom": {"height_A": [0.0, 2.49, 5.02, 7.55, 10.08, 12.62, 15.12, 17.42], "cations'_offset_above_their_layer's_anions_A": [null, 0.26, 0.27, 0.27, 0.27, 0.27, 0.2, null], "that_offset_in_the_bulk_A": [0.29, 0.29, 0.29, 0.29, 0.29, 0.29, 0.29, 0.29], "states_at_the_Fermi_level_per_eV_and_cation": [0.22, 0.012, 0.0016, 0.0002, 0.00061, 0.0087, 0.037, 0.27], "cations'_mean_Bader_charge_e": [2.19, 2.67, 2.67, 2.67, 2.67, 2.64, 2.54, 1.98], "that_offset_without_the_defect_A": [null, 0.25, 0.26, 0.26, 0.26, 0.26, 0.18, null], "the_defect's_shift_of_the_bands_against_the_Fermi_level_eV": [0.0, 0.03, 0.06, 0.09, 0.1, 0.12, 0.14, 0.05]}}, "r²SCAN+rVV10_structure": {"formula": "O96Hf24Zr24Ti40N30H1", "cell_A": [[5.245, 0.0, 0.0], [0.005, 15.105, 0.0], [0.941, -7.714, 29.951]], "only_these_atoms_are_printed": "those within 4.5 Å of the defect", "atoms_x_y_z_A": "O 2.08 11.65 13.22; O 1.22 13.96 13.89; O 4.02 13.43 13.93; Hf 5.08 9.82 15.06; Hf 4.93 14.89 15.21; Zr 2.48 12.69 15.21; O 0.84 11.46 15.54; O 3.71 11.13 16.01; O 1.07 13.81 16.40; O 1.23 8.84 16.42; O 3.88 8.71 16.45; O 3.84 13.65 16.61; Zr 2.38 0.02 17.27; H 1.98 11.98 17.33; Hf 0.04 12.22 17.38; Zr 2.62 10.13 17.61; O 0.83 10.49 18.70; O 3.66 11.78 18.78; O 0.79 13.34 18.95; O 3.42 14.84 19.00; Ti 4.38 10.29 20.06; Ti 1.64 8.84 20.08; Ti 1.70 11.81 20.13; Ti 4.31 13.32 20.16; Ti 1.66 14.85 20.18; N 2.59 10.31 21.22; N 5.21 11.82 21.24; N 2.56 13.33 21.26"}, "run_times": ["r²SCAN+rVV10 relaxation of the film's bulk crystal in VASP (12 atoms): 974 s on 32 vCPUs (AMD EPYC).", "r²SCAN+rVV10, PBEsol, LDA, RPBE, TASK band edges of the film's bulk crystal in VASP (12 atoms): 110 s on 32 vCPUs (AMD EPYC).", "HSE06 band edges of the film's bulk crystal in VASP (12 atoms): 2,856 s on 32 vCPUs (AMD EPYC).", "r²SCAN+rVV10 Berry phases and PBEsol optical permittivity of the film's bulk crystal in VASP (12 atoms): 1,084 s on 32 vCPUs (AMD EPYC).", "r²SCAN+rVV10 relaxation of an electrode's bulk crystal in VASP (8 atoms): 752 s on 16 vCPUs (AMD EPYC).", "r²SCAN+rVV10 relaxation and single points of a molecule in VASP (2 atoms): 117 s on 16 vCPUs (AMD EPYC).", "search for an interface's structure with the learned potential PET-MAD, 2 runs (142 atoms): 795 to 835 s each on 32 vCPUs (AMD EPYC).", "first relaxation of a capacitor with the learned potential PET-MAD, 8 runs (178 to 214 atoms): 18 to 47 s each on 8 vCPUs (AMD EPYC, Intel Xeon).", "r²SCAN+rVV10 relaxation of a capacitor in VASP, with steps from PET-MAD, 13 runs (178 to 215 atoms): 3,230 to 11,137 s each on 32 vCPUs (AMD EPYC, Intel Xeon).", "search for a defect's site with the learned potential PET-MAD (214 atoms): 107 s on 32 vCPUs (Intel Xeon).", "r²SCAN+rVV10 single point of a capacitor in VASP, with Bader charges by critic2, 2 runs (214 to 215 atoms): 2,504 to 2,522 s each on 32 vCPUs (AMD EPYC).", "PBEsol, LDA, RPBE single points of a capacitor in VASP, 2 runs (214 to 215 atoms): 2,857 to 4,787 s each on 32 vCPUs (AMD EPYC, Intel Xeon).", "PBEsol single point of a capacitor in VASP, 2 runs (214 to 215 atoms): 2,635 to 3,536 s each on 32 vCPUs (AMD EPYC, Intel Xeon).", "r²SCAN+rVV10 single point of a capacitor with spin in VASP, 2 runs (214 to 215 atoms): 5,052 to 5,934 s each on 32 vCPUs (AMD EPYC).", "TASK single point of a capacitor in VASP (214 atoms): 1,863 s on 32 vCPUs (AMD EPYC).", "r²SCAN+rVV10 band edges and Berry phase of a crystal that repeats the film's middle in VASP (12 atoms): 80 s on 32 vCPUs (AMD EPYC)."]}